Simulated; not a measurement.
{"series": "Thermal ALD on IrAl(110) with AlH3(N(CH3)3)", "what_changes": "the metal's precursor", "about": "These values are gathered from the members' own records, and the series may have further members that aren't given here. A pair of members is compared in the methods that have both. The methods disagree on it if two put it in opposite orders, each by more than any stated margin, and it's otherwise too close to tell if one is within that margin. Signs are counted likewise. A percentage is null where the mean size is within the margin. Agreement between methods doesn't show that they're right.", "quantities": [{"quantity": "the lowest temperature at which the precursor by itself goes on depositing its metal, or a carbide, nitride, oxide or phosphide of it, in K", "methods_and_checks": ["Our own mean-field simulations of thermal ALD on one face of the film, every 25 °C from 50 to 650 °C, with rate constants from plane-wave DFT: rev-vdW-DF2's structures and vibrations, and each functional's single points. Doses are 10 Pa of the precursor for 2 s and 100 Pa of each co-reactant for 10 s. optB88-vdW is close kin to rev-vdW-DF2, and RPBE has no dispersion, which can give a molecule a false barrier to landing. The model has only the film's own surface and buries free carbon only where a quantity says so, so it can miss the decomposition that ends a real window. It assumes that by-products never return, so that an uphill cycle can run, that a dose of Si or B limits itself, and that just one layer of a compound film can react in a cycle, and mixes freely. It also assumes that H and a co-reactant's own species don't crowd the precursor's, though in DFT's layers they do. Many windows rest on that, so a note gives rev-vdW-DF2's value with shared crowding where it differs. Each cycle has its own list of steps, whose choice can change a carbon-bearing precursor's growth hundreds of times, and decide whether there is any. A full layer can jam, since a step's products need their whole size in it, which can give a false lack of growth. Growth can be very sensitive to those sizes: making one residue 7% smaller cut one cycle's a hundredfold, and giving fragments that differ only in H their own sizes, in place of one, moved some onsets by over 200 K, in several functionals alike. Growth counts as the film's where it's near its composition, the precursor doesn't go on depositing with its residues, and no one foreign solid stays favoured, with over one atom a nm² of its foreign elements on the face, through all the doses (in unlimited growth, the precursor's) of the last cycle, or of most of the last ones where they swing. One usually is after some dose, so a real film may be impure. Growth doesn't count as self-limited where a longer dose of the precursor, or of a co-reactant with Al or Zn, was found to raise the deposit steeply, to several layers. All four functionals put every checked deposition from a halide, a carbonyl or RuO4 too far uphill, by about half of its enthalpy's mean size, so a lack of growth, or etching, may be false even where they agree. This model missed our pass mark against published processes (70% of each outcome right, and temperatures within 50 K, better than guessing their median and 75% in order). So did an earlier version, whose cases guided its changes. It ran at its own doses, on flat faces, and is fitted to no case, but wasn't built blind to any. Growth counted, self-limited or not, at any temperature that the paper tried, unless one foreign solid stayed favoured. The figures are rev-vdW-DF2's. Its new cases are too few for a pass. Of 6 processes that grew the metal, it grew it in 3, but all of those are just old cases with one more dose. In 6 that grew an oxide or a nitride, it grew no metal, but nothing else either. For 7 precursors, its temperatures of decomposition were a mean 219 K from the published ones (42% of the absolute temperature; +162 K with its sign), or 120 K (23%; +40 K) if their carbon can become graphite, against 85 K for guessing their median. Many of the published ones are only upper bounds, and one is disputed. On the old cases, which are no test of the changes, it grew the metal in 19 of the 24 that did (RPBE in 4, and rev-vdW-DF2 in 2 if every adsorbate crowds every other), and wrongly in 3 of the 11 that didn't. It was off by 78 K (16%; +58 K) in 18 lowest reported temperatures of growth, against 47 K for guessing, and by 267 K (50%; +255 K) in 8 of decomposition, or 126 K (24%; +37 K) with graphite, against 86 K. Temperatures outside 50 to 650 °C count as those ends, and without graphite 9 of the 15 precursors didn't decompose below 650 °C. Most of the processes that grew the metal burn the ligands of Ru, Rh or Ir, and none confirms the model's growth from a chloride, or of a silicide or an aluminide. The model also missed our pass mark on published processes for Co, Cu, Ni, Pt, W and four nitrides, with no silicide or aluminide among them. They were listed beforehand, but the model was then changed after runs on closely related cycles, and a few weren't calculated. In rev-vdW-DF2 it grew the metal in 13 of 15 that did (7 if every adsorbate crowds every other, and 4 in RPBE), though two of those were only a Cu precursor's own decomposition. The count stayed at 13 until more of nitrogen's steps were added, which made it 14, but that came after these results had been seen, so the gain is no test. It grew the metal in just 2 of 12 more that had been set aside as poorer tests. It grew a conducting nitride in 2 of 10 that did, and only from 450 °C. Of 28 that gave an oxide, another nitride or nothing, it wrongly grew the conductor in 11 (4 with that crowding), and nothing in 14. With O₂ or O₃ as the only co-reactant, all 12 processes of Co, Cu, Ni and W really gave oxides, but it gave the metal in 7. It was off by a mean 122 K (23% of the absolute temperature; +89 K with its sign) in 11 lowest reported temperatures of growth, most of all on the nitrides, against 79 K for guessing their median. In 11 temperatures of decomposition, many only bounds and none on Cu or Ni, it was off by 264 K (51%; +264 K), or 135 K (26%; +84 K) with graphite, against 66 K. Those figures count as 650 °C the 2 that didn't grow below that, and the 7 that didn't decompose (1 with graphite)."], "members": [{"member": "Ir(C2H4)2Cp", "note": "No temperature can be given in rev-vdW-DF2, r²SCAN+rVV10, optB88-vdW and RPBE. The precursor's carbon has no sink in the model's main runs, so any that stays shuts the face, and limits the growth by assumption. A lack of deposition by the precursor alone, or a window's upper end, is therefore no sign that it's stable. In the other limit, if its carbon can also become graphite with no barrier, which may be too easy, the precursor alone first goes on depositing at 425 °C in rev-vdW-DF2. Only bare C atoms and chains become graphite, so any other fragments can jam the face, and delay that by over 100 K."}, {"member": "Ir(CH2CHCH2)(CO)3", "note": "No temperature can be given in rev-vdW-DF2. Any metal from the precursor by itself grows at this compound face's rates, though it would soon cover the face, so such growth may be false. The precursor's carbon has no sink in the model's main runs, so any that stays shuts the face, and limits the growth by assumption. A lack of deposition by the precursor alone, or a window's upper end, is therefore no sign that it's stable. In the other limit, if its carbon can also become graphite with no barrier, which may be too easy, the precursor alone first goes on depositing at 275 °C in rev-vdW-DF2. Only bare C atoms and chains become graphite, so any other fragments can jam the face, and delay that by over 100 K.", "r²SCAN+rVV10": 698.0, "optB88-vdW": 598.0, "RPBE": 598.0}, {"member": "Ir(CH2CHCH2)3", "note": "No temperature can be given in rev-vdW-DF2, r²SCAN+rVV10, optB88-vdW and RPBE. The precursor's carbon has no sink in the model's main runs, so any that stays shuts the face, and limits the growth by assumption. A lack of deposition by the precursor alone, or a window's upper end, is therefore no sign that it's stable. In the other limit, if its carbon can also become graphite with no barrier, which may be too easy, the precursor alone first goes on depositing at 275 °C in rev-vdW-DF2. Only bare C atoms and chains become graphite, so any other fragments can jam the face, and delay that by over 100 K."}, {"member": "Ir(EtCp)(cod)", "note": "No temperature can be given in rev-vdW-DF2, r²SCAN+rVV10, optB88-vdW and RPBE. The precursor's carbon has no sink in the model's main runs, so any that stays shuts the face, and limits the growth by assumption. A lack of deposition by the precursor alone, or a window's upper end, is therefore no sign that it's stable. In the other limit, if its carbon can also become graphite with no barrier, which may be too easy, the precursor alone first goes on depositing at 400 °C in rev-vdW-DF2. Only bare C atoms and chains become graphite, so any other fragments can jam the face, and delay that by over 100 K."}, {"member": "Ir(Me-amd)(CO)2", "note": "Any metal from the precursor by itself grows at this compound face's rates, though it would soon cover the face, so such growth may be false. As the precursor lands, a ligand already lets go of much of its hold on the metal, so its binding includes that, and its first barriers aren't those of the whole molecule. Whether a search finds such a form is partly chance, and can make similar precursors' binding differ by over 2 eV. The precursor's carbon has no sink in the model's main runs, so any that stays shuts the face, and limits the growth by assumption. A lack of deposition by the precursor alone, or a window's upper end, is therefore no sign that it's stable. In the other limit, if its carbon can also become graphite with no barrier, which may be too easy, the precursor alone first goes on depositing at 125 °C in rev-vdW-DF2. Only bare C atoms and chains become graphite, so any other fragments can jam the face, and delay that by over 100 K.", "rev-vdW-DF2": 398.0, "r²SCAN+rVV10": 423.0, "optB88-vdW": 398.0, "RPBE": 423.0}, {"member": "Ir(acac)(CO)2", "note": "No temperature can be given in rev-vdW-DF2, r²SCAN+rVV10 and optB88-vdW. Any metal from the precursor by itself grows at this compound face's rates, though it would soon cover the face, so such growth may be false. The precursor's carbon has no sink in the model's main runs, so any that stays shuts the face, and limits the growth by assumption. A lack of deposition by the precursor alone, or a window's upper end, is therefore no sign that it's stable. In the other limit, if its carbon can also become graphite with no barrier, which may be too easy, the precursor alone still stops up to 650 °C in rev-vdW-DF2. Other residues, or fragments that don't reach bare C, can still shut the face, so that is no sign of stability either.", "RPBE": 898.0}, {"member": "Ir(acac)3", "note": "No temperature can be given in rev-vdW-DF2, r²SCAN+rVV10, optB88-vdW and RPBE. The precursor's carbon has no sink in the model's main runs, so any that stays shuts the face, and limits the growth by assumption. A lack of deposition by the precursor alone, or a window's upper end, is therefore no sign that it's stable. In the other limit, if its carbon can also become graphite with no barrier, which may be too easy, the precursor alone still stops up to 650 °C in rev-vdW-DF2. Other residues, or fragments that don't reach bare C, can still shut the face, so that is no sign of stability either."}, {"member": "IrCl(CO)3", "note": "Any metal from the precursor by itself grows at this compound face's rates, though it would soon cover the face, so such growth may be false. The precursor's carbon has no sink in the model's main runs, so any that stays shuts the face, and limits the growth by assumption. A lack of deposition by the precursor alone, or a window's upper end, is therefore no sign that it's stable. In the other limit, if its carbon can also become graphite with no barrier, which may be too easy, the precursor alone first goes on depositing at 250 °C in rev-vdW-DF2. Only bare C atoms and chains become graphite, so any other fragments can jam the face, and delay that by over 100 K. IrCl3 (which is assumed to be as volatile as IrI3) leaves as fast as its vapour pressure in the model allows at 575 to 650 °C in r²SCAN+rVV10. That rate is an upper bound, and the pressure can be several powers of ten off, so any etching, onset or end of growth there is unsure. Near or below the simulated amounts of Cl*, DFT's layers rebuild the face or react, so their saturation is unsure, and a real face may go on reacting.", "rev-vdW-DF2": 523.0, "r²SCAN+rVV10": 523.0, "optB88-vdW": 548.0, "RPBE": 473.0}, {"member": "IrCp(CO)2", "note": "No temperature can be given in rev-vdW-DF2, r²SCAN+rVV10, optB88-vdW and RPBE. The precursor's carbon has no sink in the model's main runs, so any that stays shuts the face, and limits the growth by assumption. A lack of deposition by the precursor alone, or a window's upper end, is therefore no sign that it's stable. In the other limit, if its carbon can also become graphite with no barrier, which may be too easy, the precursor alone first goes on depositing at 475 °C in rev-vdW-DF2. Only bare C atoms and chains become graphite, so any other fragments can jam the face, and delay that by over 100 K."}, {"member": "IrF6", "note": "None up to 923 K in rev-vdW-DF2, r²SCAN+rVV10, optB88-vdW and RPBE. AlF3 leaves as fast as its vapour pressure in the model allows at 375 °C in rev-vdW-DF2; 500 to 525 °C in r²SCAN+rVV10; 425 °C in optB88-vdW; 150 °C in RPBE. That rate is an upper bound, and the pressure can be several powers of ten off, so any etching, onset or end of growth there is unsure. Near or below the simulated amounts of F*, DFT's layers rebuild the face or react, so their saturation is unsure, and a real face may go on reacting."}, {"member": "IrH(PF3)4", "note": "None up to 923 K in rev-vdW-DF2, r²SCAN+rVV10, optB88-vdW and RPBE. AlF3 leaves as fast as its vapour pressure in the model allows at 500 to 525 °C in r²SCAN+rVV10; 425 °C in optB88-vdW. That rate is an upper bound, and the pressure can be several powers of ten off, so any etching, onset or end of growth there is unsure."}], "agreement": {"margin": 25.0, "all methods but RPBE": {"on_each_member's_sign": {"agree": 3, "disagree": 0}, "on_each_pair's_order": {"agree": 3, "disagree": 0}}, "all methods": {"on_each_member's_sign": {"agree": 3, "disagree": 0}, "on_each_pair's_order": {"agree": 3, "disagree": 0}}, "optB88-vdW against r²SCAN+rVV10": {"on_each_member's_sign": {"agree": 3, "disagree": 0}, "on_each_pair's_order": {"agree": 3, "disagree": 0}, "mean_difference": -33.3, "mean_absolute_difference_as_percent_of_the_mean_size": 9.1, "mean_absolute_difference_in_changes_between_members_as_percent_of_their_mean_size": 45.5}, "rev-vdW-DF2 against r²SCAN+rVV10": {"on_each_member's_sign": {"agree": 2, "disagree": 0}, "on_each_pair's_order": {"agree": 1, "disagree": 0}, "mean_difference": -12.5, "mean_absolute_difference_as_percent_of_the_mean_size": 2.6, "mean_absolute_difference_in_changes_between_members_as_percent_of_their_mean_size": 25.0}, "RPBE against r²SCAN+rVV10": {"on_each_member's_sign": {"agree": 3, "disagree": 0}, "on_each_pair's_order": {"agree": 3, "disagree": 0}, "mean_difference": -50.0, "mean_absolute_difference_as_percent_of_the_mean_size": 9.1, "mean_absolute_difference_in_changes_between_members_as_percent_of_their_mean_size": 36.4}}}, {"quantity": "the lowest temperature at which one dose of the precursor by itself leaves a C atom a nm² in broken ligands, in K", "methods_and_checks": ["Our own mean-field simulations of thermal ALD on one face of the film, every 25 °C from 50 to 650 °C, with rate constants from plane-wave DFT: rev-vdW-DF2's structures and vibrations, and each functional's single points. Doses are 10 Pa of the precursor for 2 s and 100 Pa of each co-reactant for 10 s. optB88-vdW is close kin to rev-vdW-DF2, and RPBE has no dispersion, which can give a molecule a false barrier to landing. The model has only the film's own surface and buries free carbon only where a quantity says so, so it can miss the decomposition that ends a real window. It assumes that by-products never return, so that an uphill cycle can run, that a dose of Si or B limits itself, and that just one layer of a compound film can react in a cycle, and mixes freely. It also assumes that H and a co-reactant's own species don't crowd the precursor's, though in DFT's layers they do. Many windows rest on that, so a note gives rev-vdW-DF2's value with shared crowding where it differs. Each cycle has its own list of steps, whose choice can change a carbon-bearing precursor's growth hundreds of times, and decide whether there is any. A full layer can jam, since a step's products need their whole size in it, which can give a false lack of growth. Growth can be very sensitive to those sizes: making one residue 7% smaller cut one cycle's a hundredfold, and giving fragments that differ only in H their own sizes, in place of one, moved some onsets by over 200 K, in several functionals alike. Growth counts as the film's where it's near its composition, the precursor doesn't go on depositing with its residues, and no one foreign solid stays favoured, with over one atom a nm² of its foreign elements on the face, through all the doses (in unlimited growth, the precursor's) of the last cycle, or of most of the last ones where they swing. One usually is after some dose, so a real film may be impure. Growth doesn't count as self-limited where a longer dose of the precursor, or of a co-reactant with Al or Zn, was found to raise the deposit steeply, to several layers. All four functionals put every checked deposition from a halide, a carbonyl or RuO4 too far uphill, by about half of its enthalpy's mean size, so a lack of growth, or etching, may be false even where they agree. This model missed our pass mark against published processes (70% of each outcome right, and temperatures within 50 K, better than guessing their median and 75% in order). So did an earlier version, whose cases guided its changes. It ran at its own doses, on flat faces, and is fitted to no case, but wasn't built blind to any. Growth counted, self-limited or not, at any temperature that the paper tried, unless one foreign solid stayed favoured. The figures are rev-vdW-DF2's. Its new cases are too few for a pass. Of 6 processes that grew the metal, it grew it in 3, but all of those are just old cases with one more dose. In 6 that grew an oxide or a nitride, it grew no metal, but nothing else either. For 7 precursors, its temperatures of decomposition were a mean 219 K from the published ones (42% of the absolute temperature; +162 K with its sign), or 120 K (23%; +40 K) if their carbon can become graphite, against 85 K for guessing their median. Many of the published ones are only upper bounds, and one is disputed. On the old cases, which are no test of the changes, it grew the metal in 19 of the 24 that did (RPBE in 4, and rev-vdW-DF2 in 2 if every adsorbate crowds every other), and wrongly in 3 of the 11 that didn't. It was off by 78 K (16%; +58 K) in 18 lowest reported temperatures of growth, against 47 K for guessing, and by 267 K (50%; +255 K) in 8 of decomposition, or 126 K (24%; +37 K) with graphite, against 86 K. Temperatures outside 50 to 650 °C count as those ends, and without graphite 9 of the 15 precursors didn't decompose below 650 °C. Most of the processes that grew the metal burn the ligands of Ru, Rh or Ir, and none confirms the model's growth from a chloride, or of a silicide or an aluminide. The model also missed our pass mark on published processes for Co, Cu, Ni, Pt, W and four nitrides, with no silicide or aluminide among them. They were listed beforehand, but the model was then changed after runs on closely related cycles, and a few weren't calculated. In rev-vdW-DF2 it grew the metal in 13 of 15 that did (7 if every adsorbate crowds every other, and 4 in RPBE), though two of those were only a Cu precursor's own decomposition. The count stayed at 13 until more of nitrogen's steps were added, which made it 14, but that came after these results had been seen, so the gain is no test. It grew the metal in just 2 of 12 more that had been set aside as poorer tests. It grew a conducting nitride in 2 of 10 that did, and only from 450 °C. Of 28 that gave an oxide, another nitride or nothing, it wrongly grew the conductor in 11 (4 with that crowding), and nothing in 14. With O₂ or O₃ as the only co-reactant, all 12 processes of Co, Cu, Ni and W really gave oxides, but it gave the metal in 7. It was off by a mean 122 K (23% of the absolute temperature; +89 K with its sign) in 11 lowest reported temperatures of growth, most of all on the nitrides, against 79 K for guessing their median. In 11 temperatures of decomposition, many only bounds and none on Cu or Ni, it was off by 264 K (51%; +264 K), or 135 K (26%; +84 K) with graphite, against 66 K. Those figures count as 650 °C the 2 that didn't grow below that, and the 7 that didn't decompose (1 with graphite)."], "members": [{"member": "Ir(C2H4)2Cp", "note": "None up to 923 K in RPBE. Perhaps lower in rev-vdW-DF2, r²SCAN+rVV10 and optB88-vdW. The precursor's carbon has no sink in the model's main runs, so any that stays shuts the face, and limits the growth by assumption. A lack of deposition by the precursor alone, or a window's upper end, is therefore no sign that it's stable. In the other limit, if its carbon can also become graphite with no barrier, which may be too easy, the precursor alone first goes on depositing at 425 °C in rev-vdW-DF2. Only bare C atoms and chains become graphite, so any other fragments can jam the face, and delay that by over 100 K."}, {"member": "Ir(CH2CHCH2)(CO)3", "note": "Perhaps lower in rev-vdW-DF2, r²SCAN+rVV10 and RPBE. With shared crowding, 398 K. Any metal from the precursor by itself grows at this compound face's rates, though it would soon cover the face, so such growth may be false. The precursor's carbon has no sink in the model's main runs, so any that stays shuts the face, and limits the growth by assumption. A lack of deposition by the precursor alone, or a window's upper end, is therefore no sign that it's stable. In the other limit, if its carbon can also become graphite with no barrier, which may be too easy, the precursor alone first goes on depositing at 275 °C in rev-vdW-DF2. Only bare C atoms and chains become graphite, so any other fragments can jam the face, and delay that by over 100 K.", "optB88-vdW": 398.0}, {"member": "Ir(CH2CHCH2)3", "note": "None up to 923 K in RPBE. Perhaps lower in rev-vdW-DF2, r²SCAN+rVV10 and optB88-vdW. The precursor's carbon has no sink in the model's main runs, so any that stays shuts the face, and limits the growth by assumption. A lack of deposition by the precursor alone, or a window's upper end, is therefore no sign that it's stable. In the other limit, if its carbon can also become graphite with no barrier, which may be too easy, the precursor alone first goes on depositing at 275 °C in rev-vdW-DF2. Only bare C atoms and chains become graphite, so any other fragments can jam the face, and delay that by over 100 K."}, {"member": "Ir(EtCp)(cod)", "note": "None up to 923 K in RPBE. Perhaps lower in rev-vdW-DF2, r²SCAN+rVV10 and optB88-vdW. The precursor's carbon has no sink in the model's main runs, so any that stays shuts the face, and limits the growth by assumption. A lack of deposition by the precursor alone, or a window's upper end, is therefore no sign that it's stable. In the other limit, if its carbon can also become graphite with no barrier, which may be too easy, the precursor alone first goes on depositing at 400 °C in rev-vdW-DF2. Only bare C atoms and chains become graphite, so any other fragments can jam the face, and delay that by over 100 K."}, {"member": "Ir(Me-amd)(CO)2", "note": "None up to 923 K in RPBE. Perhaps lower in rev-vdW-DF2, r²SCAN+rVV10 and optB88-vdW. Any metal from the precursor by itself grows at this compound face's rates, though it would soon cover the face, so such growth may be false. As the precursor lands, a ligand already lets go of much of its hold on the metal, so its binding includes that, and its first barriers aren't those of the whole molecule. Whether a search finds such a form is partly chance, and can make similar precursors' binding differ by over 2 eV. The precursor's carbon has no sink in the model's main runs, so any that stays shuts the face, and limits the growth by assumption. A lack of deposition by the precursor alone, or a window's upper end, is therefore no sign that it's stable. In the other limit, if its carbon can also become graphite with no barrier, which may be too easy, the precursor alone first goes on depositing at 125 °C in rev-vdW-DF2. Only bare C atoms and chains become graphite, so any other fragments can jam the face, and delay that by over 100 K."}, {"member": "Ir(acac)(CO)2", "note": "Perhaps lower in rev-vdW-DF2, r²SCAN+rVV10, optB88-vdW and RPBE. Any metal from the precursor by itself grows at this compound face's rates, though it would soon cover the face, so such growth may be false. The precursor's carbon has no sink in the model's main runs, so any that stays shuts the face, and limits the growth by assumption. A lack of deposition by the precursor alone, or a window's upper end, is therefore no sign that it's stable. In the other limit, if its carbon can also become graphite with no barrier, which may be too easy, the precursor alone still stops up to 650 °C in rev-vdW-DF2. Other residues, or fragments that don't reach bare C, can still shut the face, so that is no sign of stability either."}, {"member": "Ir(acac)3", "note": "None up to 923 K in RPBE. Perhaps lower in rev-vdW-DF2, r²SCAN+rVV10 and optB88-vdW. The precursor's carbon has no sink in the model's main runs, so any that stays shuts the face, and limits the growth by assumption. A lack of deposition by the precursor alone, or a window's upper end, is therefore no sign that it's stable. In the other limit, if its carbon can also become graphite with no barrier, which may be too easy, the precursor alone still stops up to 650 °C in rev-vdW-DF2. Other residues, or fragments that don't reach bare C, can still shut the face, so that is no sign of stability either."}, {"member": "IrCl(CO)3", "note": "None up to 923 K in rev-vdW-DF2, r²SCAN+rVV10, optB88-vdW and RPBE. Any metal from the precursor by itself grows at this compound face's rates, though it would soon cover the face, so such growth may be false. The precursor's carbon has no sink in the model's main runs, so any that stays shuts the face, and limits the growth by assumption. A lack of deposition by the precursor alone, or a window's upper end, is therefore no sign that it's stable. In the other limit, if its carbon can also become graphite with no barrier, which may be too easy, the precursor alone first goes on depositing at 250 °C in rev-vdW-DF2. Only bare C atoms and chains become graphite, so any other fragments can jam the face, and delay that by over 100 K. IrCl3 (which is assumed to be as volatile as IrI3) leaves as fast as its vapour pressure in the model allows at 575 to 650 °C in r²SCAN+rVV10. That rate is an upper bound, and the pressure can be several powers of ten off, so any etching, onset or end of growth there is unsure. Near or below the simulated amounts of Cl*, DFT's layers rebuild the face or react, so their saturation is unsure, and a real face may go on reacting."}, {"member": "IrCp(CO)2", "note": "Perhaps lower in rev-vdW-DF2, r²SCAN+rVV10 and optB88-vdW. The precursor's carbon has no sink in the model's main runs, so any that stays shuts the face, and limits the growth by assumption. A lack of deposition by the precursor alone, or a window's upper end, is therefore no sign that it's stable. In the other limit, if its carbon can also become graphite with no barrier, which may be too easy, the precursor alone first goes on depositing at 475 °C in rev-vdW-DF2. Only bare C atoms and chains become graphite, so any other fragments can jam the face, and delay that by over 100 K.", "RPBE": 473.0}]}, {"quantity": "the lowest temperature at which the precursor by itself goes on depositing if its carbon can also become graphite with no barrier, in K", "methods_and_checks": ["Our own mean-field simulations of thermal ALD on one face of the film, every 25 °C from 50 to 650 °C, with rate constants from plane-wave DFT: rev-vdW-DF2's structures and vibrations, and each functional's single points. Doses are 10 Pa of the precursor for 2 s and 100 Pa of each co-reactant for 10 s. optB88-vdW is close kin to rev-vdW-DF2, and RPBE has no dispersion, which can give a molecule a false barrier to landing. The model has only the film's own surface and buries free carbon only where a quantity says so, so it can miss the decomposition that ends a real window. It assumes that by-products never return, so that an uphill cycle can run, that a dose of Si or B limits itself, and that just one layer of a compound film can react in a cycle, and mixes freely. It also assumes that H and a co-reactant's own species don't crowd the precursor's, though in DFT's layers they do. Many windows rest on that, so a note gives rev-vdW-DF2's value with shared crowding where it differs. Each cycle has its own list of steps, whose choice can change a carbon-bearing precursor's growth hundreds of times, and decide whether there is any. A full layer can jam, since a step's products need their whole size in it, which can give a false lack of growth. Growth can be very sensitive to those sizes: making one residue 7% smaller cut one cycle's a hundredfold, and giving fragments that differ only in H their own sizes, in place of one, moved some onsets by over 200 K, in several functionals alike. Growth counts as the film's where it's near its composition, the precursor doesn't go on depositing with its residues, and no one foreign solid stays favoured, with over one atom a nm² of its foreign elements on the face, through all the doses (in unlimited growth, the precursor's) of the last cycle, or of most of the last ones where they swing. One usually is after some dose, so a real film may be impure. Growth doesn't count as self-limited where a longer dose of the precursor, or of a co-reactant with Al or Zn, was found to raise the deposit steeply, to several layers. All four functionals put every checked deposition from a halide, a carbonyl or RuO4 too far uphill, by about half of its enthalpy's mean size, so a lack of growth, or etching, may be false even where they agree. This model missed our pass mark against published processes (70% of each outcome right, and temperatures within 50 K, better than guessing their median and 75% in order). So did an earlier version, whose cases guided its changes. It ran at its own doses, on flat faces, and is fitted to no case, but wasn't built blind to any. Growth counted, self-limited or not, at any temperature that the paper tried, unless one foreign solid stayed favoured. The figures are rev-vdW-DF2's. Its new cases are too few for a pass. Of 6 processes that grew the metal, it grew it in 3, but all of those are just old cases with one more dose. In 6 that grew an oxide or a nitride, it grew no metal, but nothing else either. For 7 precursors, its temperatures of decomposition were a mean 219 K from the published ones (42% of the absolute temperature; +162 K with its sign), or 120 K (23%; +40 K) if their carbon can become graphite, against 85 K for guessing their median. Many of the published ones are only upper bounds, and one is disputed. On the old cases, which are no test of the changes, it grew the metal in 19 of the 24 that did (RPBE in 4, and rev-vdW-DF2 in 2 if every adsorbate crowds every other), and wrongly in 3 of the 11 that didn't. It was off by 78 K (16%; +58 K) in 18 lowest reported temperatures of growth, against 47 K for guessing, and by 267 K (50%; +255 K) in 8 of decomposition, or 126 K (24%; +37 K) with graphite, against 86 K. Temperatures outside 50 to 650 °C count as those ends, and without graphite 9 of the 15 precursors didn't decompose below 650 °C. Most of the processes that grew the metal burn the ligands of Ru, Rh or Ir, and none confirms the model's growth from a chloride, or of a silicide or an aluminide. The model also missed our pass mark on published processes for Co, Cu, Ni, Pt, W and four nitrides, with no silicide or aluminide among them. They were listed beforehand, but the model was then changed after runs on closely related cycles, and a few weren't calculated. In rev-vdW-DF2 it grew the metal in 13 of 15 that did (7 if every adsorbate crowds every other, and 4 in RPBE), though two of those were only a Cu precursor's own decomposition. The count stayed at 13 until more of nitrogen's steps were added, which made it 14, but that came after these results had been seen, so the gain is no test. It grew the metal in just 2 of 12 more that had been set aside as poorer tests. It grew a conducting nitride in 2 of 10 that did, and only from 450 °C. Of 28 that gave an oxide, another nitride or nothing, it wrongly grew the conductor in 11 (4 with that crowding), and nothing in 14. With O₂ or O₃ as the only co-reactant, all 12 processes of Co, Cu, Ni and W really gave oxides, but it gave the metal in 7. It was off by a mean 122 K (23% of the absolute temperature; +89 K with its sign) in 11 lowest reported temperatures of growth, most of all on the nitrides, against 79 K for guessing their median. In 11 temperatures of decomposition, many only bounds and none on Cu or Ni, it was off by 264 K (51%; +264 K), or 135 K (26%; +84 K) with graphite, against 66 K. Those figures count as 650 °C the 2 that didn't grow below that, and the 7 that didn't decompose (1 with graphite)."], "members": [{"member": "Ir(C2H4)2Cp", "note": "No temperature can be given in RPBE. The precursor's carbon has no sink in the model's main runs, so any that stays shuts the face, and limits the growth by assumption. A lack of deposition by the precursor alone, or a window's upper end, is therefore no sign that it's stable. In the other limit, if its carbon can also become graphite with no barrier, which may be too easy, the precursor alone first goes on depositing at 425 °C in rev-vdW-DF2. Only bare C atoms and chains become graphite, so any other fragments can jam the face, and delay that by over 100 K.", "rev-vdW-DF2": 698.0, "r²SCAN+rVV10": 723.0, "optB88-vdW": 698.0}, {"member": "Ir(CH2CHCH2)(CO)3", "note": "With shared crowding, 573 K. Any metal from the precursor by itself grows at this compound face's rates, though it would soon cover the face, so such growth may be false. The precursor's carbon has no sink in the model's main runs, so any that stays shuts the face, and limits the growth by assumption. A lack of deposition by the precursor alone, or a window's upper end, is therefore no sign that it's stable. In the other limit, if its carbon can also become graphite with no barrier, which may be too easy, the precursor alone first goes on depositing at 275 °C in rev-vdW-DF2. Only bare C atoms and chains become graphite, so any other fragments can jam the face, and delay that by over 100 K.", "rev-vdW-DF2": 548.0, "r²SCAN+rVV10": 573.0, "optB88-vdW": 598.0, "RPBE": 598.0}, {"member": "Ir(CH2CHCH2)3", "note": "No temperature can be given in RPBE. With shared crowding, 573 K. The precursor's carbon has no sink in the model's main runs, so any that stays shuts the face, and limits the growth by assumption. A lack of deposition by the precursor alone, or a window's upper end, is therefore no sign that it's stable. In the other limit, if its carbon can also become graphite with no barrier, which may be too easy, the precursor alone first goes on depositing at 275 °C in rev-vdW-DF2. Only bare C atoms and chains become graphite, so any other fragments can jam the face, and delay that by over 100 K.", "rev-vdW-DF2": 548.0, "r²SCAN+rVV10": 548.0, "optB88-vdW": 573.0}, {"member": "Ir(EtCp)(cod)", "note": "No temperature can be given in RPBE. The precursor's carbon has no sink in the model's main runs, so any that stays shuts the face, and limits the growth by assumption. A lack of deposition by the precursor alone, or a window's upper end, is therefore no sign that it's stable. In the other limit, if its carbon can also become graphite with no barrier, which may be too easy, the precursor alone first goes on depositing at 400 °C in rev-vdW-DF2. Only bare C atoms and chains become graphite, so any other fragments can jam the face, and delay that by over 100 K.", "rev-vdW-DF2": 673.0, "r²SCAN+rVV10": 723.0, "optB88-vdW": 673.0}, {"member": "Ir(Me-amd)(CO)2", "note": "Any metal from the precursor by itself grows at this compound face's rates, though it would soon cover the face, so such growth may be false. As the precursor lands, a ligand already lets go of much of its hold on the metal, so its binding includes that, and its first barriers aren't those of the whole molecule. Whether a search finds such a form is partly chance, and can make similar precursors' binding differ by over 2 eV. The precursor's carbon has no sink in the model's main runs, so any that stays shuts the face, and limits the growth by assumption. A lack of deposition by the precursor alone, or a window's upper end, is therefore no sign that it's stable. In the other limit, if its carbon can also become graphite with no barrier, which may be too easy, the precursor alone first goes on depositing at 125 °C in rev-vdW-DF2. Only bare C atoms and chains become graphite, so any other fragments can jam the face, and delay that by over 100 K.", "rev-vdW-DF2": 398.0, "r²SCAN+rVV10": 423.0, "optB88-vdW": 398.0, "RPBE": 423.0}, {"member": "Ir(acac)(CO)2", "note": "No temperature can be given in rev-vdW-DF2, r²SCAN+rVV10, optB88-vdW and RPBE. Any metal from the precursor by itself grows at this compound face's rates, though it would soon cover the face, so such growth may be false. The precursor's carbon has no sink in the model's main runs, so any that stays shuts the face, and limits the growth by assumption. A lack of deposition by the precursor alone, or a window's upper end, is therefore no sign that it's stable. In the other limit, if its carbon can also become graphite with no barrier, which may be too easy, the precursor alone still stops up to 650 °C in rev-vdW-DF2. Other residues, or fragments that don't reach bare C, can still shut the face, so that is no sign of stability either."}, {"member": "Ir(acac)3", "note": "No temperature can be given in rev-vdW-DF2, r²SCAN+rVV10, optB88-vdW and RPBE. The precursor's carbon has no sink in the model's main runs, so any that stays shuts the face, and limits the growth by assumption. A lack of deposition by the precursor alone, or a window's upper end, is therefore no sign that it's stable. In the other limit, if its carbon can also become graphite with no barrier, which may be too easy, the precursor alone still stops up to 650 °C in rev-vdW-DF2. Other residues, or fragments that don't reach bare C, can still shut the face, so that is no sign of stability either."}, {"member": "IrCl(CO)3", "note": "Any metal from the precursor by itself grows at this compound face's rates, though it would soon cover the face, so such growth may be false. The precursor's carbon has no sink in the model's main runs, so any that stays shuts the face, and limits the growth by assumption. A lack of deposition by the precursor alone, or a window's upper end, is therefore no sign that it's stable. In the other limit, if its carbon can also become graphite with no barrier, which may be too easy, the precursor alone first goes on depositing at 250 °C in rev-vdW-DF2. Only bare C atoms and chains become graphite, so any other fragments can jam the face, and delay that by over 100 K. IrCl3 (which is assumed to be as volatile as IrI3) leaves as fast as its vapour pressure in the model allows at 575 to 650 °C in r²SCAN+rVV10. That rate is an upper bound, and the pressure can be several powers of ten off, so any etching, onset or end of growth there is unsure. Near or below the simulated amounts of Cl*, DFT's layers rebuild the face or react, so their saturation is unsure, and a real face may go on reacting.", "rev-vdW-DF2": 523.0, "r²SCAN+rVV10": 523.0, "optB88-vdW": 548.0, "RPBE": 473.0}, {"member": "IrCp(CO)2", "note": "With shared crowding, 723 K. The precursor's carbon has no sink in the model's main runs, so any that stays shuts the face, and limits the growth by assumption. A lack of deposition by the precursor alone, or a window's upper end, is therefore no sign that it's stable. In the other limit, if its carbon can also become graphite with no barrier, which may be too easy, the precursor alone first goes on depositing at 475 °C in rev-vdW-DF2. Only bare C atoms and chains become graphite, so any other fragments can jam the face, and delay that by over 100 K.", "rev-vdW-DF2": 748.0, "r²SCAN+rVV10": 773.0, "optB88-vdW": 723.0, "RPBE": 698.0}], "agreement": {"margin": 25.0, "all methods but RPBE": {"on_each_member's_sign": {"agree": 7, "disagree": 0}, "on_each_pair's_order": {"agree": 16, "disagree": 0, "too_close_to_tell": 5}}, "all methods": {"on_each_member's_sign": {"agree": 7, "disagree": 0}, "on_each_pair's_order": {"agree": 16, "disagree": 0, "too_close_to_tell": 5}}, "r²SCAN+rVV10 against rev-vdW-DF2": {"on_each_member's_sign": {"agree": 7, "disagree": 0}, "on_each_pair's_order": {"agree": 17, "disagree": 0, "too_close_to_tell": 4}, "mean_difference": 21.4, "mean_absolute_difference_as_percent_of_the_mean_size": 3.6, "mean_absolute_difference_in_changes_between_members_as_percent_of_their_mean_size": 13.1}, "optB88-vdW against rev-vdW-DF2": {"on_each_member's_sign": {"agree": 7, "disagree": 0}, "on_each_pair's_order": {"agree": 16, "disagree": 0, "too_close_to_tell": 5}, "mean_difference": 10.7, "mean_absolute_difference_as_percent_of_the_mean_size": 3.0, "mean_absolute_difference_in_changes_between_members_as_percent_of_their_mean_size": 19.7}, "RPBE against rev-vdW-DF2": {"on_each_member's_sign": {"agree": 4, "disagree": 0}, "on_each_pair's_order": {"agree": 5, "disagree": 0, "too_close_to_tell": 1}, "mean_difference": -6.25, "mean_absolute_difference_as_percent_of_the_mean_size": 7.9, "mean_absolute_difference_in_changes_between_members_as_percent_of_their_mean_size": 34.9}}}, {"quantity": "the width of the film's window of self-limited growth up to 400 °C, in K (25 for each temperature in it)", "methods_and_checks": ["Our own mean-field simulations of thermal ALD on one face of the film, every 25 °C from 50 to 650 °C, with rate constants from plane-wave DFT: rev-vdW-DF2's structures and vibrations, and each functional's single points. Doses are 10 Pa of the precursor for 2 s and 100 Pa of each co-reactant for 10 s. optB88-vdW is close kin to rev-vdW-DF2, and RPBE has no dispersion, which can give a molecule a false barrier to landing. The model has only the film's own surface and buries free carbon only where a quantity says so, so it can miss the decomposition that ends a real window. It assumes that by-products never return, so that an uphill cycle can run, that a dose of Si or B limits itself, and that just one layer of a compound film can react in a cycle, and mixes freely. It also assumes that H and a co-reactant's own species don't crowd the precursor's, though in DFT's layers they do. Many windows rest on that, so a note gives rev-vdW-DF2's value with shared crowding where it differs. Each cycle has its own list of steps, whose choice can change a carbon-bearing precursor's growth hundreds of times, and decide whether there is any. A full layer can jam, since a step's products need their whole size in it, which can give a false lack of growth. Growth can be very sensitive to those sizes: making one residue 7% smaller cut one cycle's a hundredfold, and giving fragments that differ only in H their own sizes, in place of one, moved some onsets by over 200 K, in several functionals alike. Growth counts as the film's where it's near its composition, the precursor doesn't go on depositing with its residues, and no one foreign solid stays favoured, with over one atom a nm² of its foreign elements on the face, through all the doses (in unlimited growth, the precursor's) of the last cycle, or of most of the last ones where they swing. One usually is after some dose, so a real film may be impure. Growth doesn't count as self-limited where a longer dose of the precursor, or of a co-reactant with Al or Zn, was found to raise the deposit steeply, to several layers. All four functionals put every checked deposition from a halide, a carbonyl or RuO4 too far uphill, by about half of its enthalpy's mean size, so a lack of growth, or etching, may be false even where they agree. This model missed our pass mark against published processes (70% of each outcome right, and temperatures within 50 K, better than guessing their median and 75% in order). So did an earlier version, whose cases guided its changes. It ran at its own doses, on flat faces, and is fitted to no case, but wasn't built blind to any. Growth counted, self-limited or not, at any temperature that the paper tried, unless one foreign solid stayed favoured. The figures are rev-vdW-DF2's. Its new cases are too few for a pass. Of 6 processes that grew the metal, it grew it in 3, but all of those are just old cases with one more dose. In 6 that grew an oxide or a nitride, it grew no metal, but nothing else either. For 7 precursors, its temperatures of decomposition were a mean 219 K from the published ones (42% of the absolute temperature; +162 K with its sign), or 120 K (23%; +40 K) if their carbon can become graphite, against 85 K for guessing their median. Many of the published ones are only upper bounds, and one is disputed. On the old cases, which are no test of the changes, it grew the metal in 19 of the 24 that did (RPBE in 4, and rev-vdW-DF2 in 2 if every adsorbate crowds every other), and wrongly in 3 of the 11 that didn't. It was off by 78 K (16%; +58 K) in 18 lowest reported temperatures of growth, against 47 K for guessing, and by 267 K (50%; +255 K) in 8 of decomposition, or 126 K (24%; +37 K) with graphite, against 86 K. Temperatures outside 50 to 650 °C count as those ends, and without graphite 9 of the 15 precursors didn't decompose below 650 °C. Most of the processes that grew the metal burn the ligands of Ru, Rh or Ir, and none confirms the model's growth from a chloride, or of a silicide or an aluminide. The model also missed our pass mark on published processes for Co, Cu, Ni, Pt, W and four nitrides, with no silicide or aluminide among them. They were listed beforehand, but the model was then changed after runs on closely related cycles, and a few weren't calculated. In rev-vdW-DF2 it grew the metal in 13 of 15 that did (7 if every adsorbate crowds every other, and 4 in RPBE), though two of those were only a Cu precursor's own decomposition. The count stayed at 13 until more of nitrogen's steps were added, which made it 14, but that came after these results had been seen, so the gain is no test. It grew the metal in just 2 of 12 more that had been set aside as poorer tests. It grew a conducting nitride in 2 of 10 that did, and only from 450 °C. Of 28 that gave an oxide, another nitride or nothing, it wrongly grew the conductor in 11 (4 with that crowding), and nothing in 14. With O₂ or O₃ as the only co-reactant, all 12 processes of Co, Cu, Ni and W really gave oxides, but it gave the metal in 7. It was off by a mean 122 K (23% of the absolute temperature; +89 K with its sign) in 11 lowest reported temperatures of growth, most of all on the nitrides, against 79 K for guessing their median. In 11 temperatures of decomposition, many only bounds and none on Cu or Ni, it was off by 264 K (51%; +264 K), or 135 K (26%; +84 K) with graphite, against 66 K. Those figures count as 650 °C the 2 that didn't grow below that, and the 7 that didn't decompose (1 with graphite)."], "members": [{"member": "Ir(C2H4)2Cp", "note": "The precursor's carbon has no sink in the model's main runs, so any that stays shuts the face, and limits the growth by assumption. A lack of deposition by the precursor alone, or a window's upper end, is therefore no sign that it's stable. In the other limit, if its carbon can also become graphite with no barrier, which may be too easy, the precursor alone first goes on depositing at 425 °C in rev-vdW-DF2. Only bare C atoms and chains become graphite, so any other fragments can jam the face, and delay that by over 100 K.", "rev-vdW-DF2": 0.0, "r²SCAN+rVV10": 0.0, "optB88-vdW": 0.0, "RPBE": 0.0}, {"member": "Ir(CH2CHCH2)(CO)3", "note": "Any metal from the precursor by itself grows at this compound face's rates, though it would soon cover the face, so such growth may be false. The precursor's carbon has no sink in the model's main runs, so any that stays shuts the face, and limits the growth by assumption. A lack of deposition by the precursor alone, or a window's upper end, is therefore no sign that it's stable. In the other limit, if its carbon can also become graphite with no barrier, which may be too easy, the precursor alone first goes on depositing at 275 °C in rev-vdW-DF2. Only bare C atoms and chains become graphite, so any other fragments can jam the face, and delay that by over 100 K. In rev-vdW-DF2 at 300 to 400 °C a dose converts or removes nearly all of the main solid in the one layer within reach, so with a deeper reach it might go on.", "rev-vdW-DF2": 0.0, "r²SCAN+rVV10": 0.0, "optB88-vdW": 0.0, "RPBE": 0.0}, {"member": "Ir(CH2CHCH2)3", "note": "The precursor's carbon has no sink in the model's main runs, so any that stays shuts the face, and limits the growth by assumption. A lack of deposition by the precursor alone, or a window's upper end, is therefore no sign that it's stable. In the other limit, if its carbon can also become graphite with no barrier, which may be too easy, the precursor alone first goes on depositing at 275 °C in rev-vdW-DF2. Only bare C atoms and chains become graphite, so any other fragments can jam the face, and delay that by over 100 K.", "rev-vdW-DF2": 0.0, "r²SCAN+rVV10": 0.0, "optB88-vdW": 0.0, "RPBE": 0.0}, {"member": "Ir(EtCp)(cod)", "note": "The precursor's carbon has no sink in the model's main runs, so any that stays shuts the face, and limits the growth by assumption. A lack of deposition by the precursor alone, or a window's upper end, is therefore no sign that it's stable. In the other limit, if its carbon can also become graphite with no barrier, which may be too easy, the precursor alone first goes on depositing at 400 °C in rev-vdW-DF2. Only bare C atoms and chains become graphite, so any other fragments can jam the face, and delay that by over 100 K.", "rev-vdW-DF2": 0.0, "r²SCAN+rVV10": 0.0, "optB88-vdW": 0.0, "RPBE": 0.0}, {"member": "Ir(Me-amd)(CO)2", "note": "Any metal from the precursor by itself grows at this compound face's rates, though it would soon cover the face, so such growth may be false. As the precursor lands, a ligand already lets go of much of its hold on the metal, so its binding includes that, and its first barriers aren't those of the whole molecule. Whether a search finds such a form is partly chance, and can make similar precursors' binding differ by over 2 eV. The precursor's carbon has no sink in the model's main runs, so any that stays shuts the face, and limits the growth by assumption. A lack of deposition by the precursor alone, or a window's upper end, is therefore no sign that it's stable. In the other limit, if its carbon can also become graphite with no barrier, which may be too easy, the precursor alone first goes on depositing at 125 °C in rev-vdW-DF2. Only bare C atoms and chains become graphite, so any other fragments can jam the face, and delay that by over 100 K. In rev-vdW-DF2 at 175 to 400 °C a dose converts or removes nearly all of the main solid in the one layer within reach, so with a deeper reach it might go on.", "rev-vdW-DF2": 0.0, "r²SCAN+rVV10": 0.0, "optB88-vdW": 0.0, "RPBE": 0.0}, {"member": "Ir(acac)(CO)2", "note": "Any metal from the precursor by itself grows at this compound face's rates, though it would soon cover the face, so such growth may be false. The precursor's carbon has no sink in the model's main runs, so any that stays shuts the face, and limits the growth by assumption. A lack of deposition by the precursor alone, or a window's upper end, is therefore no sign that it's stable. In the other limit, if its carbon can also become graphite with no barrier, which may be too easy, the precursor alone still stops up to 650 °C in rev-vdW-DF2. Other residues, or fragments that don't reach bare C, can still shut the face, so that is no sign of stability either.", "rev-vdW-DF2": 0.0, "r²SCAN+rVV10": 0.0, "optB88-vdW": 0.0, "RPBE": 0.0}, {"member": "Ir(acac)3", "note": "The precursor's carbon has no sink in the model's main runs, so any that stays shuts the face, and limits the growth by assumption. A lack of deposition by the precursor alone, or a window's upper end, is therefore no sign that it's stable. In the other limit, if its carbon can also become graphite with no barrier, which may be too easy, the precursor alone still stops up to 650 °C in rev-vdW-DF2. Other residues, or fragments that don't reach bare C, can still shut the face, so that is no sign of stability either.", "rev-vdW-DF2": 0.0, "r²SCAN+rVV10": 0.0, "optB88-vdW": 0.0, "RPBE": 0.0}, {"member": "IrCl(CO)3", "note": "Any metal from the precursor by itself grows at this compound face's rates, though it would soon cover the face, so such growth may be false. The precursor's carbon has no sink in the model's main runs, so any that stays shuts the face, and limits the growth by assumption. A lack of deposition by the precursor alone, or a window's upper end, is therefore no sign that it's stable. In the other limit, if its carbon can also become graphite with no barrier, which may be too easy, the precursor alone first goes on depositing at 250 °C in rev-vdW-DF2. Only bare C atoms and chains become graphite, so any other fragments can jam the face, and delay that by over 100 K. AlCl or IrCl3 (which is assumed to be as volatile as IrI3) leaves as fast as its vapour pressure in the model allows at 175 °C in rev-vdW-DF2; 575 to 650 °C in r²SCAN+rVV10; 150 to 200 °C in optB88-vdW. That rate is an upper bound, and the pressure can be several powers of ten off, so any etching, onset or end of growth there is unsure. At 150 to 200 °C in rev-vdW-DF2; 250 °C in r²SCAN+rVV10; 125 to 150 °C in optB88-vdW the cycles don't settle, but swing, and their mean is given. Such swings need the model's uniform layer, and may not be real. In rev-vdW-DF2 at 150 to 400 °C a dose converts or removes nearly all of the main solid in the one layer within reach, so with a deeper reach it might go on. Near or below the simulated amounts of Cl*, DFT's layers rebuild the face or react, so their saturation is unsure, and a real face may go on reacting.", "rev-vdW-DF2": 0.0, "r²SCAN+rVV10": 0.0, "optB88-vdW": 0.0, "RPBE": 0.0}, {"member": "IrCp(CO)2", "note": "The precursor's carbon has no sink in the model's main runs, so any that stays shuts the face, and limits the growth by assumption. A lack of deposition by the precursor alone, or a window's upper end, is therefore no sign that it's stable. In the other limit, if its carbon can also become graphite with no barrier, which may be too easy, the precursor alone first goes on depositing at 475 °C in rev-vdW-DF2. Only bare C atoms and chains become graphite, so any other fragments can jam the face, and delay that by over 100 K. In rev-vdW-DF2 at 325 and 375 to 400 °C a dose converts or removes nearly all of the main solid in the one layer within reach, so with a deeper reach it might go on.", "rev-vdW-DF2": 0.0, "r²SCAN+rVV10": 0.0, "optB88-vdW": 0.0, "RPBE": 0.0}, {"member": "IrF6", "note": "No calculated solid limits how fast AlHF2 can leave, so that volatility is assumed. AlF or AlF3 leaves as fast as its vapour pressure in the model allows at 375 to 500 °C in rev-vdW-DF2; 500 to 650 °C in r²SCAN+rVV10; 400 to 550 °C in optB88-vdW; 150 to 225 °C in RPBE. That rate is an upper bound, and the pressure can be several powers of ten off, so any etching, onset or end of growth there is unsure. At 350 °C in rev-vdW-DF2, where no growth is given, Ir starts to deposit within 200 more cycles, though perhaps not as the pure film. A functional was run so long at one temperature at most, so growth may start late at others too. In rev-vdW-DF2 at 375 to 400 °C a dose converts or removes nearly all of the main solid in the one layer within reach, so with a deeper reach it might go on. Near or below the simulated amounts of F*, DFT's layers rebuild the face or react, so their saturation is unsure, and a real face may go on reacting.", "rev-vdW-DF2": 0.0, "r²SCAN+rVV10": 0.0, "optB88-vdW": 0.0, "RPBE": 0.0}, {"member": "IrH(PF3)4", "note": "AlF3 leaves as fast as its vapour pressure in the model allows at 500 to 525 °C in r²SCAN+rVV10; 425 °C in optB88-vdW. That rate is an upper bound, and the pressure can be several powers of ten off, so any etching, onset or end of growth there is unsure.", "rev-vdW-DF2": 0.0, "r²SCAN+rVV10": 0.0, "optB88-vdW": 0.0, "RPBE": 0.0}], "agreement": {"margin": 25.0, "all methods but RPBE": {"on_each_member's_sign": {"agree": 0, "disagree": 0, "too_close_to_tell": 11}, "on_each_pair's_order": {"agree": 0, "disagree": 0, "too_close_to_tell": 55}}, "all methods": {"on_each_member's_sign": {"agree": 0, "disagree": 0, "too_close_to_tell": 11}, "on_each_pair's_order": {"agree": 0, "disagree": 0, "too_close_to_tell": 55}}, "r²SCAN+rVV10 against rev-vdW-DF2": {"on_each_member's_sign": {"agree": 0, "disagree": 0, "too_close_to_tell": 11}, "on_each_pair's_order": {"agree": 0, "disagree": 0, "too_close_to_tell": 55}, "mean_difference": 0.0, "mean_absolute_difference_as_percent_of_the_mean_size": null, "mean_absolute_difference_in_changes_between_members_as_percent_of_their_mean_size": null}, "optB88-vdW against rev-vdW-DF2": {"on_each_member's_sign": {"agree": 0, "disagree": 0, "too_close_to_tell": 11}, "on_each_pair's_order": {"agree": 0, "disagree": 0, "too_close_to_tell": 55}, "mean_difference": 0.0, "mean_absolute_difference_as_percent_of_the_mean_size": null, "mean_absolute_difference_in_changes_between_members_as_percent_of_their_mean_size": null}, "RPBE against rev-vdW-DF2": {"on_each_member's_sign": {"agree": 0, "disagree": 0, "too_close_to_tell": 11}, "on_each_pair's_order": {"agree": 0, "disagree": 0, "too_close_to_tell": 55}, "mean_difference": 0.0, "mean_absolute_difference_as_percent_of_the_mean_size": null, "mean_absolute_difference_in_changes_between_members_as_percent_of_their_mean_size": null}}}]}